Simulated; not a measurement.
{"material": "P4mm PbTiO₃(100) on I-42m Cu₂CdSnTe₄(001)", "family": "junctions of semiconductors and insulators", "design": {"substrate": "Cu2CdSnTe4", "film": "PbTiO3", "fit": 1}, "method": "One abrupt interface between two stoichiometric slabs in vacuum, at 0 K, with the film strained to the substrate. Indices are on the axes of each space group's standard setting. Each crystal was relaxed beforehand in r²SCAN+rVV10 in VASP. The learned potential PET-MAD ranked its faces and endings, and with D3 chose the arrangement, and but for magnetic metals and some other magnets set the film's thinning and inner displacements and each slab's far face, which DFT holds as they are. r²SCAN+rVV10 in our DFT code (PAW, 480 eV, dipole correction) relaxed up to 6 Å on each side of the interface, and the same atoms of each slab alone, for up to three pairs of endings. The values are those of the pair with the highest work of separation less the cost of its two cuts, which is the potential's less what the bare slabs gain in DFT. Band edges are those of the unstrained bulk crystals in HSE06, plus any spin–orbit shift from r²SCAN in VASP, lined up by the atoms' potentials in each slab's middle, and followed to the interface along any field there.", "check_against_measurements": {"summary": "The valence offsets were compared with published measurements on 103 pairs, whatever face was measured, and the conduction offsets on 40, many of them derived from measured gaps. They were 0.91 and 0.93 eV off (root mean square). Half of the valence offsets were within 0.38 eV, but 19 missed by over 1 eV, and the worst by 3.9 eV. Sorted afterwards, those with a face that is said to be made neutral by a partly filled plane, or with a warning of a field, did no better than predicting no change, and those with a gap of over 6 eV were about 1.2 eV off. The work and the dipole are unchecked. About a fifth of the library was added after this comparison: most of its magnets, ordered alloys and semimetals, every crystal of over 24 atoms, and those with Pr, Nd or a noble gas.", "properties": {"valence offset": {"bar": "missed, with a mean error in a change of 0.92 eV, against a bar of 0.35 and 1.76 for predicting no change", "least_change_taken_as_resolved": "0.95 eV"}, "conduction offset": {"bar": "missed, with a mean error in a change of 0.70 eV, against a bar of 0.35 and 1.42 for predicting no change", "least_change_taken_as_resolved": "0.95 eV"}}}, "warnings": ["Spin–orbit coupling may close or invert Cu₂CdSnTe₄'s gap, which these edges don't allow for, so they may be out by a few tenths of an eV.", "Nothing tests how far the two crystals would react in time, or whether this interface could be grown. Other faces, endings or oxygen contents can give very different values."], "caution": "Some of these results are doubtful; see the notes after them.", "substrate": {"formula": "Cu2CdSnTe4", "space_group": "I-42m", "lattice_lengths_A": [6.214, 6.214, 12.35], "face": "(001)", "cells_in_the_ending": 1, "outer_planes_before_relaxing": "Cu, Te₂ at 1.3 Å (the cut goes through a plane of Cu₂, and leaves it partly filled, with Cu)", "on_the_relaxed_bare_face": "each element's outermost atom lies at a depth of 0.0 Å for Te, 0.0 Å for Cu, 1.7 Å for Cd and 1.8 Å for Sn", "hse06_gap_eV": 0.51, "r2scan_rvv10_gap_without_spin_orbit_coupling_eV": 0.17, "spin_orbit_coupling_included": true, "bare_ionisation_energy_eV": 4.88, "bare_electron_affinity_eV": 4.37}, "film": {"formula": "PbTiO3", "space_group": "P4mm", "lattice_lengths_A": [3.895, 3.895, 4.133], "face": "(100)", "cells_in_the_ending": 1, "outer_planes_before_relaxing": "TiO₂, PbO at 1.9 Å", "on_the_relaxed_bare_face": "each element's outermost atom lies at a depth of 0.0 Å for O, 0.2 Å for Ti and 1.8 Å for Pb", "note": "The lattice lengths are the unstrained crystal's, and the bare levels the strained film's.", "hse06_gap_eV": 2.86, "r2scan_rvv10_gap_without_spin_orbit_coupling_eV": 2.0, "spin_orbit_coupling_included": true, "bare_ionisation_energy_eV": 6.22, "bare_electron_affinity_eV": 3.36}, "fit": "5 cells of PbTiO₃(100) on 2 of Cu₂CdSnTe₄(001), with [012] along [110], in 77.2 Å² and 189 atoms; the film is strained by +0.9% and −4.9% in the plane and +1.7% along its normal", "values": {"valence_offset_eV": -1.75, "conduction_offset_eV": 0.6, "work_of_separation_J_per_m2": 0.55, "shortest_distance_across_A": 1.96, "interface_dipole_eV": -0.41, "alignment": "straddling (type I), with the lower conduction edge in Cu₂CdSnTe₄ and the higher valence edge in Cu₂CdSnTe₄"}, "standard_errors": {}, "definitions": {"valence_offset_eV": "The film's valence edge less the substrate's.", "conduction_offset_eV": "The film's conduction edge less the substrate's.", "work_of_separation_J_per_m2": "The energy to part the interface into two relaxed slabs, with the film still strained.", "shortest_distance_across_A": "The shortest distance between an atom of the substrate and one of the film.", "interface_dipole_eV": "How far joining raises the film's levels against the substrate's, from where a common vacuum level puts them."}, "search": ["the learned potential PET-MAD, with D3's dispersion, relaxed 64 placings of 2 pairs of endings, and has a work of separation of 0.53 J/m² for this one", "Cu₂CdSnTe₄ ends, before relaxing and in one cell of its face, in Cu, Te₂ at 1.3 Å (the cut goes through a plane of Cu₂, and leaves it partly filled, with Cu)", "PbTiO₃ ends, before relaxing and in one cell of its face, in TiO₂, PbO at 1.9 Å"], "other_endings": ["in the same DFT with PbTiO₃ ending in PbO, TiO₂ at 1.9 Å, which ranks 0.13 J/m² behind: valence offset −0.87 eV, conduction offset +1.48 eV, dipole −0.68 eV and work of separation 0.43 J/m², with a bare ionisation energy of 5.06 eV for PbTiO₃ and O–Cu nearest across (its joined cell's furthest atom, of Cu, moved 1.22 Å; less sure, for a rearranged joined cell and a rearranged bare slab)"], "bonding": "shortest distance across 1.96 Å (O–Cu, the film's atom first); contacts within 1.17 times their covalent radii and 0.7 Å of both atoms' shortest: O–Cu 2.6 per nm² at 1.96–2.00 Å, Ti–Te 2.6 per nm² at 3.12–3.13 Å", "structure": {"cell_A": [[6.214, 6.214, 0.0], [-6.214, 6.214, 0.0], [0.0, 0.0, 56.0]], "symbols": "Cu Te Te Cd Sn Te Te Cu Cu Te Te Cd Sn Te Te Cu Cu Te Te Cd Sn Te Te Cu Cu Te Te Cd Sn Te Te Cu Cu Te Te Cd Sn Te Te Cu Cu Te Te Cd Sn Te Te Cu Cu Te Te Cd Sn Te Te Cu Cu Te Te Cd Sn Te Te Cu Pb O Ti O O Pb O Ti O O Pb O Ti O O Pb O Ti O O Pb O Ti O O Pb O Ti O O Pb O Ti O O Pb O Ti O O Pb O Ti O O Pb O Ti O O Pb O Ti O O Pb O Ti O O Pb O Ti O O Pb O Ti O O Pb O Ti O O Pb O Ti O O Pb O Ti O O Pb O Ti O O Pb O Ti O O Pb O Ti O O Pb O Ti O O Pb O Ti O O Pb O Ti O O Pb O Ti O O Pb O Ti O O", "substrate_atoms": 64, "positions_from_the_learned_potential_A": [[-3.1, 6.24, 6.68], [-1.33, 7.89, 6.68], [1.37, 4.56, 6.68], [-3.11, 9.31, 8.39], [-0.0, 12.42, 8.46], [-4.66, 7.75, 10.19], [4.66, 4.67, 10.19], [0.0, 3.11, 11.52], [-3.11, 6.21, 11.52], [1.57, 4.65, 12.86], [-1.57, 7.78, 12.86], [0.0, 0.0, 14.61], [3.11, 3.11, 14.61], [4.65, 4.65, 16.36], [1.57, 1.57, 16.36], [-3.11, 6.21, 17.7], [0.0, 3.11, 17.7], [-1.54, 7.75, 19.03], [1.54, 4.67, 19.03], [3.11, 3.11, 20.78], [0.0, 0.0, 20.78], [1.54, 1.54, 22.54], [4.67, 4.67, 22.54], [0.0, 3.11, 23.87], [-3.11, 6.21, 23.87], [1.55, 4.66, 25.22], [-1.54, 7.75, 25.18], [-0.03, 12.39, 27.02], [-3.17, 9.22, 26.89], [4.48, 4.58, 28.65], [-4.55, 7.66, 28.68], [-0.01, 3.1, 29.51], [3.11, 6.24, 6.68], [-1.33, 1.68, 6.68], [1.37, 10.78, 6.68], [3.1, 9.31, 8.39], [-0.0, 6.21, 8.46], [1.55, 7.75, 10.19], [-1.56, 4.67, 10.19], [0.0, 9.32, 11.52], [3.11, 6.21, 11.52], [-4.65, 4.65, 12.86], [-1.57, 1.57, 12.86], [0.0, 6.21, 14.61], [-3.11, 3.11, 14.61], [-1.57, 4.65, 16.36], [1.57, 7.78, 16.36], [3.11, 6.21, 17.7], [-0.0, 9.32, 17.7], [4.67, 7.75, 19.03], [1.54, 10.89, 19.03], [-3.11, 3.11, 20.78], [0.0, 6.21, 20.78], [1.54, 7.75, 22.54], [-1.54, 4.67, 22.54], [0.0, 9.32, 23.87], [3.11, 6.21, 23.87], [1.54, 10.88, 25.19], [4.65, 7.77, 25.22], [0.01, 6.25, 27.03], [-3.06, 3.19, 26.92], [-1.67, 4.78, 28.71], [1.76, 7.78, 28.68], [-0.06, 9.23, 29.68], [0.67, 11.53, 49.31], [-1.92, 9.73, 49.32], [-1.87, 9.99, 47.45], [4.97, 5.46, 47.41], [-0.06, 9.12, 47.44], [0.62, 11.38, 45.4], [-1.9, 9.75, 45.42], [-1.89, 10.0, 43.46], [4.96, 5.44, 43.46], [-0.05, 9.12, 43.46], [0.63, 11.39, 41.48], [-1.9, 9.75, 41.48], [-1.89, 10.0, 39.5], [4.96, 5.44, 39.5], [-0.05, 9.12, 39.5], [0.63, 11.39, 37.52], [-1.9, 9.75, 37.52], [-1.86, 9.99, 35.56], [4.95, 5.46, 35.53], [-0.03, 9.17, 35.57], [0.57, 11.16, 33.31], [-1.93, 9.79, 33.56], [-2.02, 10.01, 31.67], [4.95, 5.5, 31.72], [0.0, 9.2, 31.63], [-0.57, 7.8, 49.31], [-3.17, 6.0, 49.32], [-3.11, 6.27, 47.45], [-2.49, 7.94, 47.41], [-1.3, 5.39, 47.44], [-0.62, 7.65, 45.4], [-3.15, 6.02, 45.42], [-3.13, 6.27, 43.46], [-2.5, 7.93, 43.46], [-1.29, 5.4, 43.46], [-0.61, 7.66, 41.48], [-3.15, 6.02, 41.48], [-3.13, 6.27, 39.5], [-2.5, 7.93, 39.5], [-1.29, 5.4, 39.5], [-0.61, 7.66, 37.52], [-3.15, 6.02, 37.52], [-3.17, 6.27, 35.58], [-2.52, 7.95, 35.55], [-1.27, 5.41, 35.55], [-0.63, 7.56, 33.3], [-3.15, 6.08, 33.56], [-3.16, 6.27, 31.72], [-2.49, 7.95, 31.57], [-1.25, 5.47, 31.72], [-1.81, 4.07, 49.31], [1.8, 8.49, 49.32], [1.86, 8.75, 47.45], [-3.73, 4.22, 47.41], [3.67, 7.87, 47.44], [-1.87, 3.92, 45.4], [1.83, 8.51, 45.42], [1.84, 8.76, 43.46], [-3.74, 4.2, 43.46], [3.68, 7.88, 43.46], [-1.85, 3.93, 41.48], [1.82, 8.51, 41.48], [1.84, 8.76, 39.5], [-3.74, 4.2, 39.5], [3.68, 7.88, 39.5], [-1.85, 3.93, 37.52], [1.82, 8.51, 37.52], [1.82, 8.76, 35.56], [-3.73, 4.22, 35.54], [3.7, 7.91, 35.57], [-1.92, 3.87, 33.58], [1.88, 8.58, 33.55], [1.98, 8.71, 31.65], [-3.73, 4.22, 31.57], [3.73, 7.93, 31.61], [3.16, 6.56, 49.31], [0.56, 4.76, 49.32], [0.61, 5.02, 47.45], [1.24, 6.7, 47.41], [2.43, 4.14, 47.44], [3.11, 6.41, 45.4], [0.58, 4.78, 45.42], [0.6, 5.03, 43.46], [1.23, 6.68, 43.46], [2.44, 4.15, 43.46], [3.12, 6.42, 41.48], [0.58, 4.78, 41.48], [0.6, 5.03, 39.5], [1.23, 6.68, 39.5], [2.44, 4.15, 39.5], [3.12, 6.42, 37.52], [0.58, 4.78, 37.52], [0.58, 5.03, 35.6], [1.24, 6.7, 35.52], [2.45, 4.16, 35.56], [3.04, 6.33, 33.52], [0.62, 4.75, 33.61], [0.56, 4.97, 31.78], [1.22, 6.67, 31.69], [2.44, 4.22, 31.58], [1.92, 2.83, 49.31], [-0.68, 1.03, 49.32], [-0.63, 1.29, 47.45], [-0.0, 2.97, 47.41], [-5.03, 6.63, 47.44], [1.86, 2.68, 45.4], [-0.66, 1.05, 45.42], [-0.64, 1.3, 43.46], [-0.01, 2.96, 43.46], [-5.02, 6.64, 43.46], [1.88, 2.69, 41.48], [-0.66, 1.05, 41.48], [-0.64, 1.3, 39.5], [-0.01, 2.96, 39.5], [-5.02, 6.64, 39.5], [1.88, 2.69, 37.52], [-0.66, 1.05, 37.52], [-0.66, 1.28, 35.59], [-0.0, 2.97, 35.57], [-5.0, 6.69, 35.59], [1.87, 2.57, 33.67], [-0.62, 1.18, 33.6], [-0.65, 1.25, 31.79], [-0.02, 2.97, 31.51], [-5.01, 6.66, 31.63]], "relaxed_positions_A": [[-3.1, 6.24, 6.68], [-1.33, 7.89, 6.68], [1.37, 4.56, 6.68], [-3.11, 9.31, 8.39], [-0.0, 12.42, 8.46], [-4.66, 7.75, 10.19], [4.66, 4.67, 10.19], [0.0, 3.11, 11.52], [-3.11, 6.21, 11.52], [1.57, 4.65, 12.86], [-1.57, 7.78, 12.86], [0.0, 0.0, 14.61], [3.11, 3.11, 14.61], [4.65, 4.65, 16.36], [1.57, 1.57, 16.36], [-3.11, 6.21, 17.7], [0.0, 3.11, 17.7], [-1.54, 7.75, 19.03], [1.54, 4.67, 19.03], [3.11, 3.11, 20.78], [0.0, 0.0, 20.78], [1.54, 1.54, 22.54], [4.67, 4.67, 22.54], [0.0, 3.11, 23.87], [-3.11, 6.21, 23.87], [1.54, 4.67, 25.21], [-1.53, 7.75, 25.18], [-0.03, 12.37, 27.0], [-3.18, 9.22, 26.87], [4.47, 4.59, 28.66], [-4.56, 7.63, 28.69], [0.0, 3.09, 29.51], [3.11, 6.24, 6.68], [-1.33, 1.68, 6.68], [1.37, 10.78, 6.68], [3.1, 9.31, 8.39], [-0.0, 6.21, 8.46], [1.55, 7.75, 10.19], [-1.56, 4.67, 10.19], [0.0, 9.32, 11.52], [3.11, 6.21, 11.52], [-4.65, 4.65, 12.86], [-1.57, 1.57, 12.86], [0.0, 6.21, 14.61], [-3.11, 3.11, 14.61], [-1.57, 4.65, 16.36], [1.57, 7.78, 16.36], [3.11, 6.21, 17.7], [0.0, 9.32, 17.7], [4.67, 7.75, 19.03], [1.54, 10.89, 19.03], [-3.11, 3.11, 20.78], [0.0, 6.21, 20.78], [1.54, 7.75, 22.54], [-1.54, 4.67, 22.54], [0.0, 9.32, 23.87], [3.11, 6.21, 23.87], [1.54, 10.88, 25.19], [4.66, 7.76, 25.22], [0.01, 6.26, 27.02], [-3.05, 3.19, 26.91], [-1.65, 4.78, 28.73], [1.78, 7.78, 28.69], [-0.04, 9.24, 29.64], [0.67, 11.53, 49.32], [-1.93, 9.73, 49.33], [-1.87, 9.99, 47.46], [4.96, 5.46, 47.42], [-0.06, 9.12, 47.45], [0.62, 11.38, 45.41], [-1.9, 9.75, 45.43], [-1.89, 10.0, 43.47], [4.96, 5.44, 43.47], [-0.05, 9.12, 43.47], [0.63, 11.39, 41.49], [-1.91, 9.75, 41.49], [-1.89, 10.0, 39.51], [4.96, 5.44, 39.51], [-0.05, 9.12, 39.51], [0.63, 11.39, 37.53], [-1.91, 9.75, 37.53], [-1.88, 9.99, 35.57], [4.95, 5.47, 35.53], [-0.03, 9.17, 35.59], [0.59, 11.2, 33.38], [-1.91, 9.78, 33.56], [-1.98, 10.01, 31.68], [4.96, 5.49, 31.71], [-0.01, 9.2, 31.6], [-0.57, 7.8, 49.32], [-3.17, 6.0, 49.33], [-3.12, 6.27, 47.46], [-2.49, 7.95, 47.42], [-1.3, 5.39, 47.45], [-0.62, 7.65, 45.41], [-3.15, 6.02, 45.43], [-3.13, 6.27, 43.47], [-2.5, 7.93, 43.47], [-1.29, 5.4, 43.47], [-0.61, 7.66, 41.49], [-3.15, 6.02, 41.49], [-3.13, 6.27, 39.51], [-2.5, 7.93, 39.51], [-1.29, 5.4, 39.51], [-0.61, 7.66, 37.53], [-3.15, 6.02, 37.53], [-3.16, 6.27, 35.58], [-2.52, 7.95, 35.55], [-1.28, 5.43, 35.56], [-0.64, 7.55, 33.36], [-3.15, 6.08, 33.56], [-3.16, 6.27, 31.72], [-2.49, 7.95, 31.59], [-1.25, 5.48, 31.74], [-1.81, 4.08, 49.32], [1.8, 8.49, 49.33], [1.85, 8.75, 47.46], [-3.73, 4.22, 47.42], [3.67, 7.87, 47.45], [-1.87, 3.92, 45.41], [1.82, 8.51, 45.43], [1.84, 8.76, 43.47], [-3.74, 4.2, 43.47], [3.68, 7.88, 43.47], [-1.85, 3.93, 41.49], [1.82, 8.51, 41.49], [1.84, 8.76, 39.51], [-3.74, 4.2, 39.51], [3.68, 7.88, 39.51], [-1.85, 3.93, 37.53], [1.82, 8.51, 37.53], [1.81, 8.75, 35.56], [-3.73, 4.22, 35.54], [3.7, 7.92, 35.58], [-1.92, 3.84, 33.53], [1.85, 8.58, 33.56], [1.93, 8.72, 31.66], [-3.73, 4.22, 31.59], [3.72, 7.93, 31.66], [3.16, 6.56, 49.32], [0.56, 4.76, 49.33], [0.61, 5.02, 47.46], [1.24, 6.7, 47.42], [2.43, 4.14, 47.45], [3.1, 6.41, 45.41], [0.58, 4.78, 45.43], [0.6, 5.03, 43.47], [1.23, 6.68, 43.47], [2.44, 4.15, 43.47], [3.12, 6.42, 41.49], [0.58, 4.78, 41.49], [0.6, 5.03, 39.51], [1.23, 6.68, 39.51], [2.44, 4.15, 39.51], [3.12, 6.42, 37.53], [0.58, 4.78, 37.53], [0.58, 5.03, 35.6], [1.24, 6.7, 35.54], [2.45, 4.17, 35.57], [3.04, 6.31, 33.49], [0.61, 4.76, 33.61], [0.56, 4.99, 31.78], [1.21, 6.68, 31.7], [2.44, 4.22, 31.64], [1.91, 2.83, 49.32], [-0.68, 1.03, 49.33], [-0.63, 1.29, 47.46], [-0.01, 2.97, 47.42], [-5.03, 6.63, 47.45], [1.86, 2.68, 45.41], [-0.66, 1.05, 45.43], [-0.65, 1.3, 43.47], [-0.01, 2.96, 43.47], [-5.02, 6.64, 43.47], [1.87, 2.69, 41.49], [-0.66, 1.05, 41.49], [-0.65, 1.3, 39.51], [-0.01, 2.96, 39.51], [-5.02, 6.64, 39.51], [1.87, 2.69, 37.53], [-0.66, 1.05, 37.53], [-0.66, 1.3, 35.6], [-0.01, 2.98, 35.58], [-5.0, 6.68, 35.59], [1.88, 2.57, 33.6], [-0.61, 1.18, 33.6], [-0.65, 1.24, 31.79], [-0.03, 2.98, 31.51], [-5.01, 6.67, 31.66]], "largest_force_eV_per_A": 0.073}, "notes_on_the_results": {"known_limit": "Our DFT code often warns that a k-mesh, which is shifted off Γ, lacks the crystal's symmetry. For 107 bulk crystals with that warning, the HSE06 gaps were within 0.1 eV of VASP's. Its effect on the slabs is untested. ", "warnings": ["Cu₂CdSnTe₄'s bare levels, and so the dipole, are those of its partly filled plane, and may be far from a real surface's. So may the line-up, where the crystals hardly bond.", "Alone, the slab of Cu₂CdSnTe₄ has rearranged, moving an atom of Cu by 1.3 Å. Its bare levels are that slab's, and the work is measured against it."]}, "run_times": ["structure search with the learned potential PET-MAD and D3 (189 atoms): 895 s on 16 vCPUs (AMD EPYC).", "r²SCAN+rVV10 potentials and edges of a bulk crystal in our DFT code, 2 runs (5 to 8 atoms): 4 to 8 s each on 16 vCPUs (AMD EPYC).", "HSE06 band edges of a bulk crystal in our DFT code, 2 runs (5 to 8 atoms): 10 to 22 s each on 16 vCPUs (AMD EPYC, Intel Xeon).", "r²SCAN+rVV10 relaxation of a slab in our DFT code, 5 runs (64 to 189 atoms): 74 to 799 s each on 16 vCPUs (AMD EPYC, Intel Xeon).", "r²SCAN+rVV10 single point of a slab in our DFT code, 2 runs (189 atoms): 535 to 538 s each on 60 vCPUs (AMD EPYC, Intel Xeon).", "r²SCAN+rVV10 single point of a slab in our DFT code, 3 runs (64 to 125 atoms): 131 to 148 s each on 16 vCPUs (AMD EPYC, Intel Xeon)."]}